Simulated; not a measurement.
{"reaction": "CoH(PF3)3 + H2O → CoH2(OH)(PF3)3", "what": "Oxidative addition in the gas: the metal inserts into the O–H bond of H2O.", "about": "One reaction of two uncharged molecules in the gas. The first is a precursor for atomic layer or chemical vapour deposition, a fragment of one or the product of its earlier exchanges, and the other a co-reactant, etchant, by-product or radical that it may meet. Such reactions run where doses overlap, and are only analogues of those on a surface. The reaction was listed by rule, so the same pair may react faster in another way, and its molecules may never have been made. Each is taken as a monomer, though some, such as BH3 and many of Al's, dimerise. Formulas show which atoms are joined, and no multiple bonds.", "method": {"program": "PySCF 2.15.1, in Gaussian basis sets with density fitting. Elements beyond Kr have scalar-relativistic core potentials, and lighter ones no relativity.", "search": "The learned potential OrbMol-v2 searched each molecule's shapes, conformers and spins. It sought the path from random guesses with the bonds half made, and by drawing the free molecules together, and followed each saddle down on both sides. Isomers of one complex are taken to interconvert freely.", "structures": "The lowest few forms of each molecule and the lowest path's saddles were relaxed in ωB97X-D3(BJ), in def2-TZVP with def2-SVP on C and H. So were that path's intermediates, and the reactants' complex and the deepest one where the potential binds them by over 34 kJ/mol, in one whole spin. That functional also gave the harmonic vibrations (by finite differences), the dipoles, the Mayer bond orders and the Hirshfeld charges, whose free atoms are spherical, spin-restricted Hartree–Fock ones.", "energies": "Single points on those structures in def2-TZVPD, with no counterpoise correction. ωB97M-V is the main method, and each molecule has the spin that is lowest in it. Open shells are unrestricted, and so is a singlet saddle, pair's complex or molecule with a partly filled d shell, where ωB97X-D3(BJ) finds that lower. Those states were tested for stability only in that functional, from which the others start. The d⁰ molecules of Cr, Ru and Os were tested too, unless a doubt says otherwise, but are taken as open shells only where all four functionals prefer that by 8 kJ/mol or more, since exact exchange favours it. Other singlet molecules are restricted and untested. r²SCAN has no exact exchange, and usually puts barriers too low. Spin–orbit coupling is left out, but for the levels of free O, OH and halogen atoms, which are from separate first-order PBE0 runs in our DFT code.", "thermal_terms": "Ideal gases at 1 bar, of rigid rotors with unscaled harmonic vibrations, each in one conformer. The entropy of modes under about 100 cm⁻¹ is damped by Grimme's formula. All the methods share these terms.", "rates": "Transition-state theory from the free reactants over each saddle, with Eckart's tunnelling. That is in series with their meeting, as hard spheres 5 Å across, and with the products' parting, by detailed balance with such a meeting (or for a single product, with its falling apart at kT/h). They're forward rates, in the limit of high pressure, with any complex in a steady state. An error of 10 kJ/mol changes one eightfold at 300 °C. The shared entropies' error can be tenfold too, and isn't in the spread."}, "known_errors": ["Against measurements on small molecules, ωB97M-V missed three of our five marks. Its reaction enthalpies are off by 7 kJ/mol on average (8%) in 27 cases with no transition metal, which passed, and by 20 (24%) in 14 with one, which missed. Its 16 rates of abstraction are off threefold on average, which passed. Its 12 other rates are off twentyfold, and their changes between like cases by 106%, which missed. The worst are its only two of transition metals: Ti(NMe2)4 with NH3 is ten million times too slow, for no known reason, and Fe(CO)4 with H2, which changes spin, 20,000 times too fast. Its 20 activation energies are off by 7 kJ/mol (42%), which missed. In that order CCSD(T), which lacks that Ti case, is off by 6%, 16%, elevenfold, eightfold and 21%. Four more cases have no calculated rate. Nearly all the rates are of silanes and germanes, and none is of Mo, W, Ru, Rh or Ir, nor of an exchange between centres, a silylation, an addition to an oxo or a transfer of O.", "In 47 random cases with a rate, most of them small, a separate search from other random starts gave one over ten times higher in 1 (2%), by 300,000 times, and over ten times lower in 2.", "DFT refines only the potential's lowest saddle for a stage, unless that fails. "], "caution": "Some of these results are doubtful; see the notes after them.", "molecules": {"CoH(PF3)3": {"spin": "singlet", "other_spins_over_it_kJ_mol": {"triplet": {"ωB97M-V": 20.7, "PW6B95-D3(BJ)": 20.4, "PBE0-D3(BJ)": 16.3, "r²SCAN-D4": 40.8}}, "charges_e": ["Co -0.18"], "dipole_D": 1.08, "symmetry_number": 1}, "H2O": {"spin": "singlet", "reacting_bonds": ["O–H 0.96 Å, order 1.00"], "dipole_D": 2.05, "symmetry_number": 2}, "CoH2(OH)(PF3)3": {"spin": "quintet", "reacting_bonds": ["Co–O 1.79 Å, order 1.08", "Co–H 1.74 Å, order 0.44"], "charges_e": ["Co +0.11"], "dipole_D": 0.39, "symmetry_number": 1}}, "the_parted_bond_in_the_product": "O–H 3.44 Å, order 0.00", "reaction_enthalpy_at_298_K_kJ_mol": {"ωB97M-V": 283.7, "PW6B95-D3(BJ)": 264.0, "PBE0-D3(BJ)": 260.3, "r²SCAN-D4": 281.9, "range": "23.4 kJ/mol, 9% of their mean size", "signs": "agree"}, "of_which_zero_point_kJ_mol": -14.0, "reaction_entropy_at_298_K_J_mol_K": -110.4, "ωB97M-V_reaction_free_energy_at_1_bar_kJ_mol": {"100 °C": 325.6, "200 °C": 337.4, "300 °C": 349.0, "400 °C": 360.3}, "paths": [{"whole_spin": "singlet", "tries": 216, "path": "The lowest found. A lower one may exist.", "another_search": "Those tries were in two searches, of which the other found no path.", "stages": [{"saddle_between": "the reactants' complex and the product, by descents on the potential, whose saddle is like this one", "imaginary_mode_cm-1": "1162i", "enthalpy_over_the_free_reactants_at_298_K_kJ_mol": {"ωB97M-V": 145.0, "PW6B95-D3(BJ)": 152.6, "PBE0-D3(BJ)": 163.3, "r²SCAN-D4": 142.9, "range": "20.4 kJ/mol, 14% of their mean size", "signs": "agree"}, "of_which_zero_point_kJ_mol": -5.7, "entropy_at_298_K_J_mol_K": -134.5, "parting": ["O–H 1.46 Å, order 0.29"], "forming": ["Co–O 1.91 Å, order 0.66", "Co–H 1.47 Å, order 0.63"], "charge_on_the_first_reactants_atoms_e": 0.08, "structure_Å": "Co 0.00 0.00 0.00; F -2.15 -0.39 -0.92; P -3.06 0.76 -0.26; F -4.24 0.63 -1.29; F -3.70 -0.12 0.88; F 0.52 -3.06 -0.52; P 0.84 -1.83 0.39; F 2.39 -1.89 0.32; F 0.66 -2.53 1.78; F 0.18 3.17 0.12; P 0.49 1.88 -0.70; F -0.06 2.35 -2.08; F 2.00 2.13 -0.95; H 0.80 -0.31 -1.22; O -0.91 0.51 1.60; H 0.52 0.48 1.29; H -1.00 -0.24 2.21"}], "lowest_complexes_found": [{"what": "the reactants' complex", "enthalpy_over_the_free_reactants_at_298_K_kJ_mol": {"ωB97M-V": -65.9, "PW6B95-D3(BJ)": -57.2, "PBE0-D3(BJ)": -61.8, "r²SCAN-D4": -73.3, "range": "16.1 kJ/mol, 25% of their mean size", "signs": "agree"}, "entropy_at_298_K_J_mol_K": -143.0, "parting": ["O–H 0.97 Å, order 0.97"], "forming": ["Co–O 2.14 Å, order 0.32", "Co–H 2.60 Å, order 0.00"], "charge_on_the_first_reactants_atoms_e": -0.23}]}, {"whole_spin": "quintet", "tries": 128, "path": "The lowest found. A lower one may exist.", "stages": [{"saddle_between": "the reactants' complex and the product, by descents in DFT", "imaginary_mode_cm-1": "257i", "enthalpy_over_the_free_reactants_at_298_K_kJ_mol": {"ωB97M-V": 339.7, "PW6B95-D3(BJ)": 317.7, "PBE0-D3(BJ)": 314.6, "r²SCAN-D4": 353.9, "range": "39.3 kJ/mol, 12% of their mean size", "signs": "agree"}, "of_which_zero_point_kJ_mol": -20.4, "entropy_at_298_K_J_mol_K": -107.1, "parting": ["O–H 1.62 Å, order 0.20"], "forming": ["Co–O 1.92 Å, order 0.72", "Co–H 2.03 Å, order 0.13"], "other_bonds_between_the_two": ["P–H 1.80 Å, order 0.45"], "charge_on_the_first_reactants_atoms_e": 0.15, "spin_on_them": 3.39, "structure_Å": "Co 0.00 0.00 0.00; F 1.41 0.70 -3.10; P 1.72 0.03 -1.72; F 2.24 -1.35 -2.23; F 3.07 0.72 -1.40; F 1.15 -0.45 3.07; P 1.61 -0.59 1.59; F 3.08 -0.04 1.63; F 2.03 -2.13 1.74; F -2.61 -1.74 -0.70; P -1.07 -1.85 -0.87; F -0.76 -3.14 -0.06; F -1.08 -2.52 -2.30; H -0.93 -0.90 1.02; O 0.35 1.88 0.11; H 1.07 1.10 1.33; H -0.36 2.42 0.49"}]}], "rates": {"whole_spin": "singlet", "°C": [100, 200, 300, 400], "log10_rate_constant_cm3_per_molecule_and_s": {"ωB97M-V": [-52.0, -43.4, -37.8, -33.8], "PW6B95-D3(BJ)": [-49.2, -41.3, -36.0, -32.3], "PBE0-D3(BJ)": [-48.7, -40.8, -35.7, -32.0], "r²SCAN-D4": [-51.7, -43.2, -37.7, -33.7], "range": [3.3, 2.6, 2.1, 1.8]}, "ωB97M-V_log10_chance_per_collision": [-42.7, -34.2, -28.6, -24.7], "ωB97M-V_limited_at_300_°C_by": "the product's own free energy, as it can't fall apart faster than kT/h, so this is only a ceiling", "ωB97M-V_tunnelling_factor_at_the_highest_saddle": [1.0, 1.0, 1.0, 1.0]}, "doubts": ["A single product has to lose its energy in collisions, so at a reactor's low pressure the rate can be far lower, or the product may fall apart in another way.", "Some of these results are doubtful; see the notes after them."], "notes_on_the_results": {"caution": ["No singlet minimum was found for CoH2(OH)(PF3)3. In ωB97X-D3(BJ) every such start rearranged, the best to a form at least 329 kJ/mol lower, in which a new P–O bond has formed. So the values below are for a high-lying quintet, and not for what the pair would really form."], "doubts": ["In ωB97X-D3(BJ) CoH2(OH)(PF3)3 has a singlet form at least 329 kJ/mol lower, in which a new P–O bond has formed, so it may not last.", "DFT didn't confirm the potential's lowest saddle for a stage of the quintet path, so the one given is from its next, which was up to 39 kJ/mol higher.", "The rate is the singlet path's, which the products in their lowest spins can reach only by a change of spin. That crossing wasn't calculated, and can make it far slower, unless they can first form in that spin at little cost.", "Only one of the two searches found the lowest saddle, and it found no other near it. So this pair's saddles are easily missed, and a far lower one may exist.", "The product's values are for its lowest isomer, whose new ligands are 154° apart. The path may end in a higher isomer that has them side by side, and no way between the two was sought."]}, "run_times": ["search over shapes, conformers and spins, with the learned potential OrbMol-v2, 3 runs (3 to 17 atoms): 13 to 101 s each on 4 vCPUs (AMD EPYC, Intel Xeon).", "ωB97X-D3(BJ) relaxations and vibrations, and single points in four functionals, in PySCF, 2 runs (14 to 17 atoms): 4,094 to 10,766 s each on 32 vCPUs (AMD EPYC).", "ωB97X-D3(BJ) relaxations and vibrations, and single points in four functionals, in PySCF (3 atoms): 18 s on 4 vCPUs (AMD EPYC).", "search for a reaction's path, with the learned potential OrbMol-v2, 4 runs (17 atoms): 465 to 729 s each on 16 vCPUs (AMD EPYC).", "ωB97X-D3(BJ) relaxation of a complex, its vibrations, and single points in four functionals, in PySCF, 2 runs (17 atoms): 3,214 to 4,305 s each on 32 vCPUs (AMD EPYC, Intel Xeon).", "ωB97X-D3(BJ) saddle search and vibrations, and single points in four functionals, in PySCF, 2 runs (17 atoms): 2,457 to 58,777 s each on 32 vCPUs (Intel Xeon)."]}